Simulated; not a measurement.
{"property": "local vibrational modes of a defect", "host": "4H-SiC", "formula": "SiC", "defect": "Cl on a site of C paired with P on a site of C", "symbol": "Cl_C–P_C", "charge": "-1", "space_group_of_the_host": "P6_3mc", "series": ["Local modes of P on a site of C paired with another defect, in 4H-SiC", "Local modes of Cl_C–P_C in 4H-SiC, by charge", "Local modes of Cl_C–P_C(-1) across hosts"], "method": "Every value is calculated by DFT, and not measured, in the plane-wave PAW program VASP 6.6.1, and is in the meta-GGA r²SCAN unless it's under another method's name. The cell has 96 sites, on the lattice of r²SCAN in our DFT code, with one mean-value k-point, a cutoff of 500 eV and the PAW files C_GW_new, Cl_GW, P_GW and Si. Its charge has a uniform background, and its forces no correction for that. Each run began with a rough one in PBEsol, from neutral atoms, whose mismatch in charge can set off a BRMIX warning there. The form and spin that it starts from were the lowest at this charge in HSE06, in a search of many sites, shapes and spins in our DFT code, on an earlier build, in which this charge is stable for some Fermi levels. That leaves out states whose carrier spreads into the host's bands. Such a search misses a lower form in about 4% of cases. r²SCAN relaxed that start, and moved the light atom (P#1) by ±0.02 Å along three axes. The other force constants began as the perfect supercell's in r²SCAN, with guessed springs for new bonds. Those that a local mode needs were then calculated, by further moves along it, until at least 95% of it lay along calculated moves. That analysis is by our own code. To compare methods, the screened hybrid HSE06 and the GGAs PBEsol and RPBE were each set to relax the defect in that cell, and to move it there along the highest of those modes, up to three (only the highest of a degenerate set), allowing for a small change in their shape. All keep that one lattice. Each method's own would change its values. There is no dispersion term, spin–orbit coupling, temperature or zero-point expansion of the lattice.", "lab_check": "For modes of heavier atoms, r²SCAN passed a check against 45 measured lines in semiconductors, with none in an oxide. It found no mode for one. Its harmonic values of the rest were 2.0% off on average and 9% at worst, and its changes between defects in one host were 8% off, with the right sign in 269 of the 270 that were over 3%. HSE06 was about 2% off, and PBEsol and RPBE 3 to 4% too low. Over both H and heavier atoms, 45 isotope shifts were 4.6% off. Most of the measured lines were read in abstracts, reviews and tables, and no mode in a gap of the host's bands was among them.", "known_error": "In 95 defects in oxides, nitrides and other crystals with wide gaps, a cell of about twice this size changed local modes by 0.5% on average and 2.6% at most, but for one that relaxed otherwise. A 2×2×2 k-mesh changed those of about 120 defects by 0.2% on average and 3% at most. Harder PAW files at 950 eV changed 115 defects' modes by 0.5% on average and 7% at most. Moving every atom changed three defects' by at most 0.2%. A mode near a band's edge can count as local in one cell and not in another, and one can be missed if it's weakly localised, above all in a gap, or if it lies mostly on a displaced neighbour. Under 1,000 cm⁻¹ HSE06's values, which come from its forces, are now and then rough. ", "definitions": "A local mode here lies outside the perfect crystal's phonon bands (over 1% above their top, or in a gap and 2.5% clear of them), and has at least 30% of its kinetic energy on the light atoms and their neighbours. The defect's other atoms may have modes of their own, which are given apart, and only where they were calculated and lie over 2% above the bands. The point group is that of the atoms within about 3 Å of the defect, to 0.05 Å. Modes that it makes degenerate are given as one, at their mean, since the cell's shape and its k-points can split them, and can lower the point group too. Wavenumbers are harmonic unless they're called anharmonic, and are for each element's commonest isotope. Whether a mode shows in infrared absorption or Raman scattering isn't calculated. A light atom's force constants and own wavenumbers are with every other atom held, along its three principal axes, and aren't lines of a spectrum. Its quartiles are those of the wavenumbers among which its kinetic energy along that axis is shared once all atoms move. Inside the host's bands these are rough, since they rest mostly on the perfect crystal's force constants, and are no sharp lines. A small v is a vacancy.", "notes": ["In the search this charge was stable over less than 0.15 eV of Fermi levels in HSE06 and not stable in r²SCAN, so it may not occur in equilibrium."], "structure_in_r²SCAN": {"shape": "One Cl lies on a 4-fold site of C, with 4 Si at 2.14 to 2.66 Å. One P lies on a 4-fold site of C, with 4 Si at 2.09 to 2.15 Å. Those two atoms are 3.12 Å apart. Of the host's other atoms, these have drawn together: Si–Si from 3.08 to 2.52 Å, Si–Si from 3.08 to 2.50 Å, Si–Si from 3.08 to 2.52 Å, Si–Si from 3.08 to 2.44 Å and Si–Si from 3.08 to 2.44 Å.", "point_group": "C1", "atoms_Å": {"P#1": "0.000 0.000 0.000", "Si#2": "1.805 1.051 -0.146", "Si#3": "0.056 -2.005 0.677", "Si#4": "-1.712 1.056 0.674", "Si#5": "0.089 0.054 -2.144", "Si#6": "-0.527 -0.302 3.346", "Cl#7": "1.615 0.931 2.502"}, "largest_force_left_eV/Å": 0.009}, "electrons_in_r²SCAN": {"net_spin_μB": 1, "least_gap_within_one_spin_at_the_k_point_eV": 0.69, "energies_of_other_net_spins_above_it_unrelaxed_eV": {"3 μB": 1.0}}, "top_of_the_host's_phonon_bands_in_r²SCAN": "956 cm⁻¹, from the force constants of a perfect cell of 160 sites. Those lack the long-range field of the longest longitudinal optical waves, which may lie higher, or in a gap. Without that field a gap among the optical bands can also close, and a mode in it then isn't listed.", "local_modes": [{"r²SCAN_wavenumber_cm⁻¹": 664, "degeneracy": 1, "lies": "in the gap between the host's phonon bands, from 627 to 740 cm⁻¹", "shares_of_its_kinetic_energy": {"P#1": 0.45, "Si#2": 0.18, "Si#3": 0.08, "Si#4": 0.04, "Si#5": 0.03}, "moves_for_a_longest_of_1": {"P#1": "-0.72 -0.54 0.43", "Si#2": "0.58 0.33 -0.03", "Si#3": "0.01 0.42 -0.15", "Si#4": "0.26 -0.12 -0.11", "Si#5": "0.01 0.02 -0.28"}, "changes_of_bonds_with_those_moves": {"P#1–Si#2": 1.59, "P#1–Si#3": -1.08, "P#1–Si#4": -0.75, "P#1–Si#5": 0.75}, "direction_of_P#1's_move": "64° from the c axis", "isotopes_in_r²SCAN": [{"change": "³⁰Si in place of ²⁸Si at Si#2", "wavenumber_cm⁻¹": 660, "shift_cm⁻¹": -4.0}], "by_method_cm⁻¹": {"r²SCAN": 664, "HSE06": 665, "PBEsol": 643, "RPBE": 651, "r²SCAN on a shifted 2×2×2 k-mesh": 664}, "methods'_range_as_%_of_their_mean": 3.3}, {"r²SCAN_wavenumber_cm⁻¹": 646, "degeneracy": 1, "lies": "in the gap between the host's phonon bands, from 627 to 740 cm⁻¹", "shares_of_its_kinetic_energy": {"P#1": 0.45, "Si#4": 0.22, "Si#3": 0.21}, "moves_for_a_longest_of_1": {"P#1": "0.58 -0.82 -0.04", "Si#2": "-0.11 0.00 0.01", "Si#3": "-0.04 0.68 -0.24", "Si#4": "-0.59 0.37 0.26", "Si#5": "-0.05 0.04 0.05"}, "changes_of_bonds_with_those_moves": {"P#1–Si#2": -0.18, "P#1–Si#3": -1.5, "P#1–Si#4": 1.62}, "direction_of_P#1's_move": "88° from the c axis", "by_method_cm⁻¹": {"r²SCAN": 646, "HSE06": 648, "PBEsol": 626, "RPBE": 635, "r²SCAN on a shifted 2×2×2 k-mesh": 646}, "methods'_range_as_%_of_their_mean": 3.5}], "light_atoms_in_r²SCAN": [{"atom": "P#1", "neighbours_Å": {"Si#2": 2.093, "Si#3": 2.117, "Si#4": 2.122, "Si#5": 2.147}, "principal_axes": [{"axis": "-0.72 -0.50 0.48", "force_constant_eV/Å²": 31.6, "own_wavenumber_cm⁻¹": 527, "quartiles_cm⁻¹": [240, 660, 660]}, {"axis": "-0.56 0.83 0.03", "force_constant_eV/Å²": 28.4, "own_wavenumber_cm⁻¹": 500, "quartiles_cm⁻¹": [230, 520, 650]}, {"axis": "-0.41 -0.25 -0.88", "force_constant_eV/Å²": 20.5, "own_wavenumber_cm⁻¹": 424, "quartiles_cm⁻¹": [230, 310, 580]}]}], "bonds_by_method_Å": {"mean from P#1 to Si#2, Si#3, Si#4 and Si#5": {"r²SCAN": 2.12, "HSE06": 2.123, "PBEsol": 2.128, "RPBE": 2.126, "r²SCAN on a shifted 2×2×2 k-mesh": 2.12}}, "host_crystal": {"primitive_cell_Å": ["3.0779 0.0000 0.0000", "-1.5390 2.6655 0.0000", "0.0000 0.0000 10.0772"], "supercell_matrices": {"96 sites": [[4, 2, 0], [-2, 2, 0], [1, 2, 1]]}}, "run_times": ["r²SCAN relaxation, force constants and local modes, in VASP, in the small cell (96 atoms): 2,360 s on 16 vCPUs (AMD EPYC).", "HSE06 relaxation and displacements, in VASP, in the small cell (96 atoms): 1,328 s on 32 vCPUs (Intel Xeon).", "PBEsol relaxation and displacements, in VASP, in the small cell (96 atoms): 674 s on 16 vCPUs (Intel Xeon).", "RPBE relaxation and displacements, in VASP, in the small cell (96 atoms): 1,043 s on 16 vCPUs (AMD EPYC).", "r²SCAN relaxation and displacements, in VASP, in the small cell, on a 2×2×2 k-mesh (96 atoms): 1,980 s on 32 vCPUs (AMD EPYC).", "r²SCAN single point at another spin, in VASP, in the small cell (96 atoms): 82 s on 16 vCPUs (Intel Xeon)."]}